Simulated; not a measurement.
{"reaction": "WCl6 + Al(C2H5)3 → W(C2H5)Cl5 + Al(C2H5)2Cl", "what": "Exchange of ligands in the gas: Cl on W changes places with C2H5 on the Al of Al(C2H5)3.", "about": "One reaction of two uncharged molecules in the gas. The first is a precursor for atomic layer or chemical vapour deposition, a fragment of one or the product of its earlier exchanges, and the other a co-reactant, etchant, by-product or radical that it may meet. Such reactions run where doses overlap, and are only analogues of those on a surface. The reaction was listed by rule, so the same pair may react faster in another way, and its molecules may never have been made. Each is taken as a monomer, though some, such as BH3 and many of Al's, dimerise. Formulas show which atoms are joined, and no multiple bonds.", "method": {"program": "PySCF 2.15.1, in Gaussian basis sets with density fitting. Elements beyond Kr have scalar-relativistic core potentials, and lighter ones no relativity.", "search": "The learned potential OrbMol-v2 searched each molecule's shapes, conformers and spins. It sought the path from random guesses with the bonds half made, and by drawing the free molecules together, and followed each saddle down on both sides. Isomers of one complex are taken to interconvert freely.", "structures": "The lowest few forms of each molecule and the lowest path's saddles were relaxed in ωB97X-D3(BJ), in def2-TZVP with def2-SVP on C and H. So were that path's intermediates, and the reactants' complex and the deepest one where the potential binds them by over 34 kJ/mol, in one whole spin. That functional also gave the harmonic vibrations (by finite differences), the dipoles, the Mayer bond orders and the Hirshfeld charges, whose free atoms are spherical, spin-restricted Hartree–Fock ones.", "energies": "Single points on those structures in def2-TZVPD, with no counterpoise correction. ωB97M-V is the main method, and each molecule has the spin that is lowest in it. Open shells are unrestricted, and so is a singlet saddle, pair's complex or molecule with a partly filled d shell, where ωB97X-D3(BJ) finds that lower. Those states were tested for stability only in that functional, from which the others start. The d⁰ molecules of Cr, Ru and Os were tested too, unless a doubt says otherwise, but are taken as open shells only where all four functionals prefer that by 8 kJ/mol or more, since exact exchange favours it. Other singlet molecules are restricted and untested. r²SCAN has no exact exchange, and usually puts barriers too low. Spin–orbit coupling is left out, but for the levels of free O, OH and halogen atoms, which are from separate first-order PBE0 runs in our DFT code.", "CCSD(T)": "On restricted Hartree–Fock orbitals with a frozen core, in def2-TZVPP, plus MP2's change on going to def2-QZVPP. It isn't extrapolated to a complete basis. Transition metals' outer s and p shells, and the d shells of Ga to Br and In to I, are correlated in these valence bases with no counterpoise correction, which overbinds their saddles and complexes (by up to 26 kJ/mol, or 39%, in a few tests in MP2).", "thermal_terms": "Ideal gases at 1 bar, of rigid rotors with unscaled harmonic vibrations, each in one conformer. The entropy of modes under about 100 cm⁻¹ is damped by Grimme's formula. All the methods share these terms.", "rates": "Transition-state theory from the free reactants over each saddle, with Eckart's tunnelling. That is in series with their meeting, as hard spheres 5 Å across, and with the products' parting, by detailed balance with such a meeting (or for a single product, with its falling apart at kT/h). They're forward rates, in the limit of high pressure, with any complex in a steady state. An error of 10 kJ/mol changes one eightfold at 300 °C. The shared entropies' error can be tenfold too, and isn't in the spread."}, "known_errors": ["Against measurements on small molecules, ωB97M-V missed three of our five marks. Its reaction enthalpies are off by 7 kJ/mol on average (8%) in 27 cases with no transition metal, which passed, and by 20 (24%) in 14 with one, which missed. Its 16 rates of abstraction are off threefold on average, which passed. Its 12 other rates are off twentyfold, and their changes between like cases by 106%, which missed. The worst are its only two of transition metals: Ti(NMe2)4 with NH3 is ten million times too slow, for no known reason, and Fe(CO)4 with H2, which changes spin, 20,000 times too fast. Its 20 activation energies are off by 7 kJ/mol (42%), which missed. In that order CCSD(T), which lacks that Ti case, is off by 6%, 16%, elevenfold, eightfold and 21%. Four more cases have no calculated rate. Nearly all the rates are of silanes and germanes, and none is of Mo, W, Ru, Rh or Ir, nor of an exchange between centres, a silylation, an addition to an oxo or a transfer of O.", "In 47 random cases with a rate, most of them small, a separate search from other random starts gave one over ten times higher in 1 (2%), by 300,000 times, and over ten times lower in 2.", "DFT refines only the potential's lowest saddle for a stage, unless that fails. "], "molecules": {"WCl6": {"spin": "singlet", "reacting_bonds": ["W–Cl 2.27 Å, order 1.17"], "charges_e": ["W +0.57"], "dipole_D": 0.01, "symmetry_number": 24}, "Al(C2H5)3": {"spin": "singlet", "reacting_bonds": ["Al–C 1.96 Å, order 1.03"], "charges_e": ["Al +0.57"], "dipole_D": 0.0, "symmetry_number": 3}, "W(C2H5)Cl5": {"spin": "singlet", "reacting_bonds": ["W–C 2.13 Å, order 1.05"], "charges_e": ["W +0.56"], "dipole_D": 2.59, "symmetry_number": 1}, "Al(C2H5)2Cl": {"spin": "singlet", "reacting_bonds": ["Al–Cl 2.11 Å, order 1.14"], "charges_e": ["Al +0.56"], "dipole_D": 2.16, "symmetry_number": 2}}, "reaction_enthalpy_at_298_K_kJ_mol": {"ωB97M-V": -90.2, "PW6B95-D3(BJ)": -77.6, "PBE0-D3(BJ)": -75.7, "r²SCAN-D4": -66.7, "CCSD(T)": -90.7, "range": "24.0 kJ/mol, 30% of their mean size", "signs": "agree"}, "of_which_zero_point_kJ_mol": 3.7, "reaction_entropy_at_298_K_J_mol_K": 23.7, "ωB97M-V_reaction_free_energy_at_1_bar_kJ_mol": {"100 °C": -99.4, "200 °C": -102.4, "300 °C": -105.4, "400 °C": -108.5}, "paths": [{"whole_spin": "singlet", "tries": 208, "path": "The lowest found. A lower one may exist.", "stages": [{"saddle_between": "the reactants' complex and the products' complex, by descents on the potential, whose saddle is like this one", "imaginary_mode_cm-1": "121i", "enthalpy_over_the_free_reactants_at_298_K_kJ_mol": {"ωB97M-V": 53.4, "PW6B95-D3(BJ)": 38.6, "PBE0-D3(BJ)": 49.6, "r²SCAN-D4": 58.7, "range": "20.1 kJ/mol, 40% of their mean size", "signs": "agree"}, "of_which_zero_point_kJ_mol": 9.9, "entropy_at_298_K_J_mol_K": -204.9, "parting": ["W–Cl 2.47 Å, order 0.67", "Al–C 2.05 Å, order 0.71"], "forming": ["W–C 3.14 Å, order 0.35", "Al–Cl 2.30 Å, order 0.51"], "charge_on_the_first_reactants_atoms_e": 0.21, "structure_Å": "W 0.00 0.00 0.00; Cl 1.95 0.70 -0.95; Cl -0.76 0.14 -2.14; Cl 0.33 1.02 1.98; Cl -1.26 -1.92 0.08; Cl -2.30 0.76 0.49; Cl 1.50 -1.58 0.76; Al -1.87 2.94 -0.07; C -3.07 3.36 -1.57; H -4.06 3.47 -1.09; H -2.81 4.38 -1.90; C -3.20 2.44 -2.79; H -3.97 2.79 -3.50; H -3.47 1.41 -2.50; H -2.26 2.38 -3.36; C -2.29 3.96 1.56; H -3.35 3.77 1.79; H -2.26 5.02 1.23; C -1.46 3.80 2.84; H -0.38 3.96 2.65; H -1.75 4.52 3.62; H -1.56 2.79 3.26; C 0.11 3.08 -0.58; H -0.12 4.07 -0.12; H 1.00 2.80 0.00; C 0.40 3.30 -2.06; H 1.29 3.94 -2.20; H 0.61 2.36 -2.59; H -0.44 3.79 -2.56"}], "lowest_complexes_found": [{"what": "the products' complex", "enthalpy_over_the_free_reactants_at_298_K_kJ_mol": {"ωB97M-V": -148.5, "PW6B95-D3(BJ)": -140.4, "PBE0-D3(BJ)": -133.8, "r²SCAN-D4": -121.2, "range": "27.3 kJ/mol, 20% of their mean size", "signs": "agree"}, "entropy_at_298_K_J_mol_K": -174.0, "parting": ["W–Cl 4.56 Å, order 0.00", "Al–C 3.47 Å, order 0.00"], "forming": ["W–C 2.14 Å, order 1.00", "Al–Cl 2.16 Å, order 0.99"], "other_bonds_between_the_two": ["W–C 2.81 Å, order 0.13", "Cl–Al 2.44 Å, order 0.43"], "charge_on_the_first_reactants_atoms_e": -0.01}]}], "rates": {"°C": [100, 200, 300, 400], "log10_rate_constant_cm3_per_molecule_and_s": {"ωB97M-V": [-24.5, -22.7, -21.4, -20.5], "PW6B95-D3(BJ)": [-22.5, -21.1, -20.1, -19.4], "PBE0-D3(BJ)": [-24.0, -22.3, -21.1, -20.2], "r²SCAN-D4": [-25.3, -23.3, -21.9, -20.9], "range": [2.8, 2.2, 1.8, 1.5]}, "ωB97M-V_log10_chance_per_collision": [-14.9, -13.1, -11.9, -11.0], "ωB97M-V_limited_at_300_°C_by": "a saddle", "ωB97M-V_tunnelling_factor_at_the_highest_saddle": [1.0, 1.0, 1.0, 1.0]}, "run_times": ["search over shapes, conformers and spins, with the learned potential OrbMol-v2, 4 runs (7 to 22 atoms): 20 to 98 s each on 4 vCPUs (AMD EPYC).", "ωB97X-D3(BJ) relaxations and vibrations, and single points in four functionals, in PySCF, 4 runs (7 to 22 atoms): 462 to 1,519 s each on 8 vCPUs (AMD EPYC).", "search for a reaction's path, with the learned potential OrbMol-v2, 2 runs (29 atoms): 744 to 1,503 s each on 16 vCPUs (AMD EPYC, Intel Xeon).", "ωB97X-D3(BJ) saddle search and vibrations, and single points in four functionals, in PySCF (29 atoms): 4,629 s on 32 vCPUs (AMD EPYC).", "ωB97X-D3(BJ) relaxation of a complex, its vibrations, and single points in four functionals, in PySCF (29 atoms): 4,832 s on 32 vCPUs (AMD EPYC).", "CCSD(T) in a triple-zeta basis, and MP2 in that and a quadruple-zeta one, in PySCF, 2 runs (7 to 16 atoms): 795 to 1,409 s each on 16 vCPUs (AMD EPYC).", "CCSD(T) in a triple-zeta basis, and MP2 in that and a quadruple-zeta one, in PySCF, 2 runs (13 to 22 atoms): 1,993 to 3,659 s each on 32 vCPUs (AMD EPYC)."]}